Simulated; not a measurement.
{"formula": "Sr2YPd9", "space_group": "R-3m", "property": "plasma frequency and Fermi velocity", "method": {"name": "r²SCAN", "program": "The DFT code and BoltzTraP2 26.3.1", "known_error": "In our tests on 28 metals, its plasma frequencies missed the measured ones by 13% in the median and were mostly too high, most of all in the magnets Fe and FeSn, at 1.7 and 2.6 times the measured."}, "notes": ["BoltzTraP2 interpolated the bands from 663 irreducible k-points. The sums over the Fermi surface are at 300 K, without spin–orbit coupling. The plasma frequency is Drude's, unscreened. All electrons are taken to have one mean free path λ, which isn't calculated. Correlations that make electrons heavier are left out."], "structure": {"cell": {"a": 5.36, "c": 27.333}, "sites": [["Sr", "6c", 0, 0, 0.1402], ["Y", "3a", 0, 0, 0], ["Pd", "3b", 0, 0, 0.5], ["Pd", "6c", 0, 0, 0.3328], ["Pd", "18h", 0.1668, 0.8332, 0.4153]], "relaxed_in": "r²SCAN", "starting_structure": "a guess, made by putting other elements into a known structure and scaling its cell"}, "values": {"plasma_frequency_eV": 2.92, "rms_fermi_velocity_1e5_m_per_s": 3.36, "resistivity_times_mean_free_path_1e-16_ohm_m2": 21.7, "lowest_plasma_frequency_eV": 2.14, "highest_plasma_frequency_eV": 3.24, "resistivity_times_mean_free_path_along_best_axis_1e-16_ohm_m2": 18.7, "resistivity_times_mean_free_path_along_worst_axis_1e-16_ohm_m2": 31.9}, "ground_state": {"method": "r²SCAN", "program": "dft", "energy_above_hull_meV_per_atom": 71, "magnetic_order": "none"}, "notes_on_the_results": {"notes": ["The plasma frequency is 3.24 eV in the ab plane and 2.14 along c, with a root mean square of 2.92. On their own k-mesh, these sums have 0.54 states per eV and atom at the Fermi level.", "The resistivity times λ is 18.7 × 10⁻¹⁶ Ω m² in the ab plane and 31.9 along c, with a harmonic mean of 21.7."]}, "run_times": {"this_property": ["r²SCAN single point with band energies, 7 runs (12 atoms, 242 k-points): from 19 s (bands at 320 k-points) to 2.0 min (bands at 663 k-points) on 16 vCPUs, summing to 4.8 min.", "BoltzTraP2, band interpolation and Boltzmann transport, 4 runs (12 atoms): from 6 s (7 bands, 48 irreducible k-points) to 10 s (8 bands, 663 irreducible k-points) on 4 vCPUs (AMD EPYC), summing to 31 s.", "Together these used 80 vCPU-minutes."]}}